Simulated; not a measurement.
{"formula": "Ca5MnN5", "space_group": "Pbcm", "property": "altermagnetism and spin splitting", "method": {"name": "r²SCAN", "program": "dft", "known_error": "Its classing of a given order agreed with a second analysis for all 137 antiferromagnets in our tests, so it is as sure as the calculated order and structure."}, "notes": ["The remaining notes are on the crystal's structure and ground state.", "r²SCAN can choose the wrong magnetic order, or give one to a crystal that really has none."], "caution": "The crystal's structure or ground state is in some doubt; see the notes after the results.", "structure": {"cell": {"a": 5.971, "b": 16.453, "c": 6.74}, "sites": [["Ca", "4c", 0.0479, 0.25, 0], ["Ca", "4d", 0.1909, 0.0812, 0.25], ["Ca", "4d", 0.4862, 0.7366, 0.25], ["Ca", "8e", 0.2887, 0.5736, 0.0098], ["Mn", "4d", 0.2936, 0.4065, 0.25], ["N", "4d", 0.0212, 0.4477, 0.25], ["N", "4d", 0.1319, 0.6742, 0.25], ["N", "4d", 0.4879, 0.4892, 0.25], ["N", "8e", 0.3644, 0.1544, 0.5333]], "relaxed_in": "r²SCAN", "starting_structure": "a guess, made by putting other elements into another crystal's structure, and relaxing or resizing it with learned potentials"}, "values": {"is_altermagnet": false, "largest_spin_moment_within_a_sphere_μB": 1.51, "best_other_order_less_best_altermagnet_meV_per_magnetic_atom": -8.6}, "ground_state": {"method": "r²SCAN", "program": "dft", "energy_above_hull_meV_per_atom": 0, "magnetic_order": "antiferromagnetic"}, "notes_on_the_results": {"notes": ["In the calculated order, spins are opposed in all of the Mn–Mn pairs at 5.19 Å and in all at 5.76 Å. The real crystal's pattern can be another.", "It isn't an altermagnet, since an inversion takes one spin's atoms to the other's, which makes the two spins' bands the same at every k-point. Of the orders that were searched, the best altermagnet lies 8.6 meV per Mn higher. That compares the best order of each sort on the structure and k-points of the search's rougher runs, and so leaves out what each gains by relaxing.", "The remaining notes are on the crystal's structure and ground state.", "Without a U, the gap in r²SCAN of a compound with moments on an open d shell can be several times too narrow."]}}